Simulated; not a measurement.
{"formula": "Ca6VN5", "space_group": "P6_3/mcm", "property": "Bader charges", "method": {"name": "r²SCAN, with Bader's analysis of the density", "program": "our DFT code", "known_error": "In our tests on over 100 crystals, our DFT code's and VASP's mean charges of an element differed by 0.01 e in the median, and by about 0.3 e at most, in perchlorates, where our DFT code's match a calculation with all the electrons."}, "notes": ["Sites are numbered by element in the order of the structure's list, and are given only where an element's atoms differ by 0.05 e or more.", "A Bader charge is not an oxidation state: in a salt it's usually smaller, and in an alloy it also counts how the atoms share the space.", "Our own script averages the atoms' charges, and gives any maximum of the density on a bond between two like atoms of a non-metal or metalloid to those atoms.", "The remaining notes are on the crystal's structure and ground state.", "The gap in r²SCAN is typically 20 to 30% too narrow, by our tests."], "values": {"mean_charges_e": {"Ca": 1.42, "V": 1.04, "N": -1.91}, "charges_of_unlike_sites_e": {"N1": -2.06, "N2": -1.82}, "mean_basin_volumes_Å3": {"Ca": 13.7, "V": 20.5, "N": 21.0}}, "structure": {"cell": {"a": 6.258, "c": 12.256}, "sites": [["Ca", "12k", 0.4017, 0, 0.1184], ["V", "2a", 0, 0, 0.25], ["N", "4d", "1/3", "2/3", 0], ["N", "6g", 0.713, 0, 0.25]], "relaxed_in": "r²SCAN", "starting_structure": "a guess, made by putting other elements into another crystal's structure, and relaxing or resizing it with learned potentials"}, "ground_state": {"method": "r²SCAN", "program": "our DFT code", "energy_above_hull_meV_per_atom": 39, "magnetic_order": "none"}, "run_times": {"this_property": ["Our DFT code, r²SCAN single point with Bader charges (24 atoms, 108 k-points): 20 s on 4 vCPUs (AMD EPYC)."]}}